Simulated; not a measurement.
{"property": "nucleation of a metal on a surface: a small cluster, flat against heaped", "metal": "Mo", "atoms": 2, "substrate": "Rh(111)", "series": ["Mo clusters on Rh(111), by the number of atoms", "Clusters of 2 atoms on Rh(111), by the metal", "Clusters of 2 Mo atoms, by the substrate"], "slab": "The slab was cut from the bulk crystal, and its lowest 32 atoms are held. Its cell has 64 atoms.", "method": "Plane-wave PAW DFT, with a dipole correction, a 3×3 k-mesh and 0.15 eV of Gaussian smearing, from which the energies are extrapolated to none. PBEsol (cutoff 420 eV) chose the structures. r²SCAN+rVV10 (450 eV) and RPBE (420 eV) relaxed those again wherever they give a value, with no wider search. Each of these has its own lattice constant. In the DFT code each final energy had a search for lower electronic states with collinear spins, which doesn't try every magnetic order. There is no spin–orbit, zero-point or thermal term, and no vibrations were calculated. The free atom is in each method's lowest state, which needn't be the real atom's.", "search": "The learned potentials PET-MAD-S v1.6.0 and PET-OMat-S v1.0.0 (with D3) relaxed 200 random, grown and altered starts, and any that split or came within 4.3 Å of its periodic image was dropped. PBEsol at 420 eV on a 2×2 k-mesh shifted off Γ began to relax 6 of their low structures, and went on with 1, of which 1 had the full settings. A potential also chose some of the relaxations' steps, but every structure here ends on DFT's own forces (at most 0.06 eV/Å, or 0.08 in the other relaxed methods).", "definitions": "A cluster is heaped if an atom sits on top of others, or stands over 1.2 Å above one and clearly further from the slab, so an upright one counts. Any other is called flat, and can be tilted, puckered or even three-dimensional. Either may be a saddle. One under which a bond of the slab has parted counts apart, as reacted. Reactions, alloying and defects weren't searched for. But for their difference, the energies are of the lower of flat and heaped, and a positive binding is a gain.", "known_errors": "This method missed our own marks against measurements. In r²SCAN+rVV10, dimers' binding on metals had a median error of 47% (0.09 eV; always guessing the measured median gives 34%), too strong in 6 of 14, with the right sign in 10 of 11 changes over 0.1 eV. Lone atoms' binding, nearly all on metals, had a median error of 26% (0.53 eV; always guessing the measured median gives 15%), too strong in 21 of 26, with the right sign in 48 of 62 changes over 0.1 eV. Whether the flat cluster of six is the lower gave the observed wetting in 50 of 59 pairs, and wrongly said 'wets' in 9 and 'does not wet' in 0, while guessing that metals alone are wetted gets 50. No nitride, silica or passivated face was among these. A search of twice the effort from another seed, on 25 random pairs of this sort, ended over 0.1 eV lower for 8 of 129 structures and as much higher for 1 (by at most 1.2 eV, or 11% of that one's binding against free atoms). It found 6 forms that the first hadn't, and missed 3. With a denser mesh (and a metal one layer thicker) or a wider sheet, the binding per atom of 12 clusters of four against free atoms moved by at most 0.09 eV (2%). Heaped less flat moved by at most 0.11 eV (10% of its mean size), but for one case whose new search missed the lowest heap, by 2.0 eV.", "doubts": ["Some of these results are doubtful; see the notes after them."], "energies_eV": {"binding per atom, against lone adatoms": {"PBEsol": 0.01, "r²SCAN+rVV10": 0.01, "RPBE": 0.0}, "binding of the last atom, against a lone adatom": {"PBEsol": 0.01, "r²SCAN+rVV10": 0.02, "RPBE": 0.0}, "energy per atom over the bulk metal": {"PBEsol": 1.45, "r²SCAN+rVV10": 1.45, "RPBE": 1.32}, "binding per atom, against free atoms": {"PBEsol": 5.67, "r²SCAN+rVV10": 4.53, "RPBE": 4.34}}, "agreement_on_the_sign": {"binding per atom, against lone adatoms": "too close to tell, as a value is within 0.04 eV of zero"}, "forms_not_found": {"heaped": "The potentials' search gave no heaped structure, so DFT tried none."}, "structures_in_PBEsol": {"surface_cell_ang": [[10.69, 0.0], [5.35, 9.26]], "flat": {"shape": "a line", "raised_atoms": 0, "distances_between_neighbours_ang": [2.25], "each_atom's_nearest_in_the_slab_ang": ["Rh 2.34, Rh 2.48, Rh 2.65", "Rh 2.34, Rh 2.48, Rh 2.65"], "heights_over_the_clean_slab's_highest_atom_but_H_ang": [1.94, 1.94], "largest_move_of_a_slab_atom_but_H_ang": 0.15, "bader_charge_e": 0.97, "atoms'_Hirshfeld_moments_muB": [0.0, 0.0], "moment_of_the_cell_muB": 0.0, "work_function_eV": 4.16, "binding_within_the_cluster_lifted_off_and_frozen_eV": 3.63, "binding_of_that_frozen_cluster_to_the_slab_eV": 7.72, "distance_to_its_periodic_image_ang": 8.4, "atoms_from_its_middle_ang": ["Mo -1.13 0.00 0.00", "Mo 1.13 0.00 0.00"], "nearest_slab_atoms_ang": ["Rh -1.33 -1.44 -1.83", "Rh 1.33 -1.44 -1.83", "Rh 0.00 1.06 -1.94", "Rh 2.71 0.98 -1.89", "Rh -2.71 0.98 -1.88"]}}, "lone_adatom": {"binding_against_the_free_atom_eV": {"PBEsol": 5.67, "r²SCAN+rVV10": 4.52, "RPBE": 4.33}, "in_PBEsol": {"each_atom's_nearest_in_the_slab_ang": ["Rh 2.28, Rh 2.28, Rh 2.28"], "heights_over_the_clean_slab's_highest_atom_but_H_ang": [1.64], "largest_move_of_a_slab_atom_but_H_ang": 0.16, "bader_charge_e": 0.71, "atoms'_Hirshfeld_moments_muB": [0.0], "moment_of_the_cell_muB": 0.0, "work_function_eV": 4.5}}, "free_atom's_unpaired_electrons": {"PBEsol": 6.0, "r²SCAN+rVV10": 6.0, "RPBE": 6.0}, "bulk_metal_cohesive_energy_eV": {"PBEsol": 7.12, "r²SCAN+rVV10": 5.99, "RPBE": 5.65}, "clean_slab_in_PBEsol": {"work_function_eV": 5.29}, "notes_on_the_results": {"doubts": ["The clean slab is magnetic in r²SCAN+rVV10, which may be an artefact, and the energies there include whatever of that magnetism the metal quenches."]}, "run_times": ["search for a cluster's structures on the learned potential PET-MAD-S v1.6.0, 2 runs (65 to 66 atoms): 151 to 263 s each on 8 vCPUs (AMD EPYC).", "search for a cluster's structures on the learned potential PET-OMat-S v1.0.0, 2 runs (65 to 66 atoms): 88 to 179 s each on 8 vCPUs (AMD EPYC).", "PBEsol points of a first look at a cluster (first steps chosen on PET-MAD-S v1.6.0, corrected to them), in the DFT code, 5 runs (65 to 66 atoms): 131 to 397 s each on 8 vCPUs (AMD EPYC, Intel Xeon).", "PBEsol points of a first look at a cluster (first steps chosen on PET-OMat-S v1.0.0, corrected to them), in the DFT code, 5 runs (65 to 66 atoms): 129 to 253 s each on 8 vCPUs (AMD EPYC, Intel Xeon).", "PBEsol points that relax a cluster, with the search for lower states (first steps chosen on PET-MAD-S v1.6.0, corrected to them), in the DFT code, 2 runs (65 to 66 atoms): 387 to 490 s each on 16 vCPUs (Intel Xeon).", "r²SCAN+rVV10 points that relax a cluster, with the search for lower states (first steps chosen on PET-MAD-S v1.6.0, corrected to them), in the DFT code, 2 runs (65 to 66 atoms): 340 to 390 s each on 16 vCPUs (AMD EPYC).", "RPBE points that relax a cluster, with the search for lower states (first steps chosen on PET-MAD-S v1.6.0, corrected to them), in the DFT code, 2 runs (65 to 66 atoms): 236 to 521 s each on 16 vCPUs (AMD EPYC, Intel Xeon).", "PBEsol single points of a cluster lifted off its slab, with the search for lower states, in the DFT code (2 atoms): 21 s on 8 vCPUs (Intel Xeon).", "r²SCAN+rVV10 relaxation of a bulk metal in the DFT code, 2 runs (1 atoms): 9 s each on 8 vCPUs (AMD EPYC).", "r²SCAN+rVV10 relaxation of a clean slab (64 atoms): 2,355 s on 16 vCPUs (Intel Xeon).", "PBEsol relaxation of a bulk metal in the DFT code, 2 runs (1 atoms): 7 to 8 s each on 8 vCPUs (AMD EPYC).", "PBEsol relaxation of a clean slab, 2 runs (64 atoms): 54 to 600 s each on 16 vCPUs (AMD EPYC, Intel Xeon).", "test of whether clusters break a slab's bonds, on the learned potential PET-MAD-S v1.6.0 (68 atoms): 117 s on 4 vCPUs (AMD EPYC).", "test of whether clusters break a slab's bonds, on the learned potential PET-OMat-S v1.0.0 (68 atoms): 52 s on 4 vCPUs (AMD EPYC).", "PBEsol points that relax a cluster (first steps chosen on PET-MAD-S v1.6.0, corrected to them), in the DFT code (65 atoms): 72 s on 8 vCPUs (Intel Xeon).", "RPBE relaxation of a bulk metal in the DFT code, 2 runs (1 atoms): 7 to 8 s each on 8 vCPUs (AMD EPYC).", "RPBE relaxation of a clean slab, 2 runs (64 atoms): 99 to 563 s each on 16 vCPUs (Intel Xeon).", "PBEsol single point of a clean slab, with the search for lower states, in the DFT code (64 atoms): 215 s on 16 vCPUs (AMD EPYC).", "PBEsol states of a free atom in the DFT code (1 atoms): 10 s on 8 vCPUs (AMD EPYC).", "r²SCAN+rVV10 single point of a clean slab, with the search for lower states, in the DFT code (64 atoms): 660 s on 16 vCPUs (Intel Xeon).", "r²SCAN+rVV10 states of a free atom in the DFT code (1 atoms): 25 s on 8 vCPUs (AMD EPYC).", "RPBE single point of a clean slab, with the search for lower states, in the DFT code (64 atoms): 934 s on 16 vCPUs (Intel Xeon).", "RPBE states of a free atom in the DFT code (1 atoms): 9 s on 8 vCPUs (AMD EPYC)."]}